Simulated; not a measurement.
{"material": "C2/m TaAs₂(10-1) on P-3m1 BaMg₂Bi₂(0001)", "family": "metals on semiconductors and insulators", "design": {"substrate": "BaMg2Bi2", "film": "TaAs2", "fit": 1}, "method": "One abrupt interface between two stoichiometric slabs in vacuum, at 0 K, with the film strained to the substrate. Indices are on the axes of each space group's standard setting. Each crystal was relaxed beforehand in r²SCAN+rVV10 in VASP. The learned potential PET-MAD ranked its faces and endings, and with D3 chose the arrangement, and but for magnetic metals and some other magnets set the film's thinning and inner displacements and each slab's far face, which DFT holds as they are. r²SCAN+rVV10 in our DFT code (PAW, 480 eV, dipole correction) relaxed up to 6 Å on each side of the interface, and the same atoms of each slab alone, for up to three pairs of endings. The values are those of the pair with the highest work of separation less the cost of its two cuts, which is the potential's less what the bare slabs gain in DFT. Band edges are those of the unstrained bulk crystals in HSE06, plus any spin–orbit shift, lined up by the atoms' potentials in each slab's middle, and followed to the interface along any field there. The spin–orbit shifts of BaMg₂Bi₂ are HSE06's own, on that build. They're how far the whole zone's edges move, against the mean potential, when the coupling is turned on.", "check_against_measurements": {"summary": "The barriers were compared with published measurements on 249 pairs, whatever face was measured and with a pair's two barriers related by its measured gap, and were 0.45 eV off for electrons and 0.53 for holes (root mean square), with the largest misses on wide gaps. Their differences between two substrates under one metal beat predicting none, though for electrons only narrowly without the gaps of over 5 eV, but those between two metals on one substrate didn't: they were 0.44 eV off against 0.38, though 70% of those measured at 0.2 eV or more had the right sign. The works were compared with those of 62 pairs, mostly from liquid drops on ceramics or glass and then raised by 28% (the median by which the solid metals' calculated surface energies exceed their liquids' measured surface tensions), and were 0.76 J/m² too high on average, most of all on nitrides, SiC and diamond, and their differences were worse than predicting none (1.04 against 0.54 J/m²). The dipole is unchecked. Where two metals' barriers were calculated to differ by 0.65 eV or more, the measured difference was typically a third of that, so a ranking of metals is the calculation's, and may not hold in real contacts. The 25 electron barriers that were calculated at 0.6 eV or less, with 1.5 eV or more for holes, were 0.5 eV too low on average. About a fifth of the library was added after this comparison: most of its magnets, ordered alloys and semimetals, every crystal of over 24 atoms, and those with Pr, Nd or a noble gas. Eleven electron barriers with those metals, seven of them Cr's, were then 0.77 eV off, or 0.43 without Cr on BN, which was 2.2 eV too low. Three more were stopped unfinished.", "properties": {"electron barrier": {"bar": "missed, with an error in a change of substrate of 0.63 eV, against a bar of 0.40 and 1.31 for predicting no change", "least_change_taken_as_resolved": "0.65 eV"}, "hole barrier": {"bar": "missed, with an error in a change of substrate of 0.80 eV, against a bar of 0.40 and 1.71 for predicting no change", "least_change_taken_as_resolved": "0.8 eV"}}, "failed": {"a barrier's change between two metals on one substrate": "an error of 0.44 eV, against a bar of 0.40 and 0.38 for predicting no change", "work of separation": "an error in a change of 1.04 J/m², against a bar of 0.45 and 0.54 for predicting no change"}}, "known_limit": "Against measurements of liquid metals on crystals with a gap, this method's works of separation did worse than predicting no change. They are those of ideal, clean faces, and can be many times the measured ones, above all on diamond, SiC and nitrides.", "warnings": ["Nothing tests how far the two crystals would react in time, or whether this interface could be grown. Other faces, endings or oxygen contents can give very different values."], "caution": "Some of these results are doubtful; see the notes after them.", "substrate": {"formula": "BaMg2Bi2", "space_group": "P-3m1", "lattice_lengths_A": [4.86, 4.86, 8.248], "face": "(0001)", "cells_in_the_ending": 1, "outer_planes_before_relaxing": "Mg, Bi at 0.9 Å", "on_the_relaxed_bare_face": "each element's outermost atom lies at a depth of 0.0 Å for Mg, 0.6 Å for Bi and 2.9 Å for Ba", "hse06_gap_eV": 0.49, "r2scan_rvv10_gap_without_spin_orbit_coupling_eV": 1.05, "spin_orbit_coupling_included": true, "bare_ionisation_energy_eV": 3.51, "bare_electron_affinity_eV": 3.02}, "film": {"formula": "TaAs2", "space_group": "C2/m", "lattice_lengths_A": [9.348, 3.406, 7.78], "face": "(10-1)", "cells_in_the_ending": 1, "outer_planes_before_relaxing": "As, As at 0.6 Å, Ta at 1.2 Å, Ta at 1.7 Å", "on_the_relaxed_bare_face": "each element's outermost atom lies at a depth of 0.0 Å for As and 1.2 Å for Ta", "note": "The lattice lengths are the unstrained crystal's, and the bare levels the strained film's.", "bare_work_function_eV": 4.94}, "fit": "3 cells of TaAs₂(10-1) on 4 of BaMg₂Bi₂(0001), with [101] along [1-100], in 81.8 Å² and 132 atoms; the film is strained by −3.2% and −4.9% in the plane and +2.2% along its normal", "values": {"electron_barrier_eV": null, "hole_barrier_eV": null, "work_of_separation_J_per_m2": 0.7, "shortest_distance_across_A": 2.6, "interface_dipole_eV": null}, "standard_errors": {"electron_barrier_eV": null, "hole_barrier_eV": null, "interface_dipole_eV": null}, "definitions": {"electron_barrier_eV": "The substrate's conduction edge less the Fermi level.", "hole_barrier_eV": "The Fermi level less the substrate's valence edge.", "work_of_separation_J_per_m2": "The energy to part the interface into two relaxed slabs, with the film still strained.", "shortest_distance_across_A": "The shortest distance between an atom of the substrate and one of the film.", "interface_dipole_eV": "How far joining raises the film's levels against the substrate's, from where a common vacuum level puts them.", "standard_errors": "Rough allowances for tied endings, a field in a slab, charge in r²SCAN's bands or a semimetal's gap on the k-mesh. They aren't statistical, and leave out the method's own error."}, "search": ["the learned potential PET-MAD, with D3's dispersion, relaxed 32 placings, and has a work of separation of 0.93 J/m² for this one", "BaMg₂Bi₂ ends, before relaxing and in one cell of its face, in Mg, Bi at 0.9 Å", "TaAs₂ ends, before relaxing and in one cell of its face, in As, As at 0.6 Å, Ta at 1.2 Å, Ta at 1.7 Å"], "other_endings": [], "bonding": "shortest distance across 2.60 Å (As–Mg, the film's atom first); contacts within 1.17 times their covalent radii and 0.7 Å of both atoms' shortest: As–Mg 4.9 per nm² at 2.60–2.79 Å", "structure": {"cell_A": [[0.0, 8.419, 0.0], [-9.721, 0.0, 0.0], [0.0, 0.0, 51.84]], "symbols": "Mg Bi Ba Bi Mg Mg Bi Ba Bi Mg Mg Bi Ba Bi Mg Mg Bi Ba Bi Mg Mg Bi Ba Bi Mg Mg Bi Ba Bi Mg Mg Bi Ba Bi Mg Mg Bi Ba Bi Mg Mg Bi Ba Bi Mg Mg Bi Ba Bi Mg Mg Bi Ba Bi Mg Mg Bi Ba Bi Mg As As Ta Ta As As As As Ta Ta As As As As Ta Ta As As As As Ta Ta As As As As Ta Ta As As As As Ta Ta As As As As Ta Ta As As As As Ta Ta As As As As Ta Ta As As As As Ta Ta As As As As Ta Ta As As As As Ta Ta As As", "substrate_atoms": 60, "positions_from_the_learned_potential_A": [[-2.43, 1.41, 6.61], [-4.86, 2.81, 7.16], [-4.86, 0.0, 9.46], [-2.43, 1.4, 11.67], [-4.86, 2.81, 12.6], [-2.43, 1.4, 14.61], [-4.86, 2.81, 15.54], [-4.86, -0.0, 17.73], [-2.43, 1.4, 19.91], [-4.86, 2.81, 20.85], [-2.43, 1.4, 22.86], [-4.86, 2.81, 23.79], [-4.79, 0.0, 26.06], [-2.43, 1.36, 28.43], [-5.05, 2.9, 28.94], [-4.86, 5.61, 6.61], [-7.29, 7.02, 7.16], [-7.29, 4.21, 9.46], [-4.86, 5.61, 11.67], [-7.29, 7.02, 12.6], [-4.86, 5.61, 14.61], [-7.29, 7.02, 15.54], [-7.29, 4.21, 17.73], [-4.86, 5.61, 19.91], [-7.29, 7.02, 20.85], [-4.86, 5.61, 22.86], [-7.29, 7.02, 23.79], [-7.28, 4.27, 26.02], [-4.83, 5.65, 28.13], [-7.25, 6.96, 29.07], [-7.29, 1.41, 6.61], [-0.0, 2.81, 7.16], [-9.72, 0.0, 9.46], [-7.29, 1.4, 11.67], [0.0, 2.81, 12.6], [-7.29, 1.4, 14.61], [0.0, 2.81, 15.54], [0.0, 0.0, 17.73], [-7.29, 1.4, 19.91], [0.0, 2.81, 20.85], [-7.29, 1.4, 22.86], [0.0, 2.81, 23.79], [-0.07, 8.4, 26.04], [-7.3, 1.33, 27.95], [-9.64, 2.83, 28.73], [-0.0, 5.61, 6.61], [-2.43, 7.02, 7.16], [-2.43, 4.21, 9.46], [0.0, 5.61, 11.67], [-2.43, 7.02, 12.6], [0.0, 5.61, 14.61], [-2.43, 7.02, 15.54], [-2.43, 4.21, 17.73], [0.0, 5.61, 19.91], [-2.43, 7.02, 20.85], [0.0, 5.61, 22.86], [-2.43, 7.02, 23.79], [-2.44, 4.18, 26.12], [-9.72, 5.65, 28.17], [-2.39, 6.96, 29.37], [-2.09, 2.27, 45.23], [-2.09, 5.95, 44.77], [-0.47, 4.04, 43.98], [-0.47, 1.21, 43.38], [-2.09, 7.59, 43.0], [-2.09, 2.9, 42.18], [-0.47, 5.16, 41.56], [-0.47, 0.4, 40.88], [-2.09, 6.88, 40.34], [-8.57, 4.0, 39.75], [-0.47, 2.06, 39.18], [-0.47, 5.71, 38.52], [-2.09, 8.01, 37.85], [-2.09, 3.25, 37.18], [-0.47, 1.31, 36.62], [-0.47, 6.86, 36.02], [-2.09, 4.92, 35.5], [-2.09, 0.15, 34.79], [-0.48, 2.41, 34.19], [-0.47, 6.15, 33.35], [-2.1, 4.12, 33.01], [-8.6, 1.27, 32.37], [-0.46, 7.78, 31.55], [-0.46, 3.12, 31.23], [-5.33, 2.27, 45.23], [-5.33, 5.95, 44.77], [-3.71, 4.04, 43.98], [-3.71, 1.21, 43.38], [-5.33, 7.59, 43.0], [-5.33, 2.9, 42.18], [-3.71, 5.16, 41.56], [-3.71, 0.4, 40.88], [-5.33, 6.88, 40.34], [-2.09, 4.0, 39.75], [-3.71, 2.06, 39.18], [-3.71, 5.71, 38.52], [-5.33, 8.01, 37.85], [-5.33, 3.25, 37.18], [-3.71, 1.31, 36.62], [-3.71, 6.86, 36.02], [-5.33, 4.91, 35.51], [-5.33, 0.14, 34.8], [-3.7, 2.41, 34.19], [-3.72, 6.14, 33.38], [-5.35, 4.12, 33.03], [-2.09, 1.27, 32.31], [-3.75, 7.78, 31.59], [-3.7, 3.09, 31.21], [-8.57, 2.27, 45.23], [-8.57, 5.95, 44.77], [-6.95, 4.04, 43.98], [-6.95, 1.21, 43.38], [-8.57, 7.59, 43.0], [-8.57, 2.9, 42.18], [-6.95, 5.16, 41.56], [-6.95, 0.4, 40.88], [-8.58, 6.88, 40.34], [-5.33, 4.0, 39.75], [-6.95, 2.06, 39.18], [-6.95, 5.71, 38.52], [-8.57, 8.01, 37.85], [-8.57, 3.25, 37.18], [-6.95, 1.31, 36.62], [-6.95, 6.86, 36.02], [-8.58, 4.92, 35.5], [-8.57, 0.14, 34.8], [-6.95, 2.41, 34.19], [-6.95, 6.16, 33.37], [-8.55, 4.12, 33.02], [-5.32, 1.28, 32.39], [-6.94, 7.81, 31.58], [-6.95, 3.04, 31.18]], "relaxed_positions_A": [[-2.43, 1.41, 6.61], [-4.86, 2.81, 7.16], [-4.86, 0.0, 9.46], [-2.43, 1.4, 11.67], [-4.86, 2.81, 12.6], [-2.43, 1.4, 14.61], [-4.86, 2.81, 15.54], [-4.86, 0.0, 17.73], [-2.43, 1.4, 19.91], [-4.86, 2.81, 20.85], [-2.43, 1.4, 22.86], [-4.86, 2.81, 23.79], [-4.86, -0.02, 25.99], [-2.44, 1.35, 28.3], [-4.94, 2.89, 28.89], [-4.86, 5.61, 6.61], [-7.29, 7.02, 7.16], [-7.29, 4.21, 9.46], [-4.86, 5.61, 11.67], [-7.29, 7.02, 12.6], [-4.86, 5.61, 14.61], [-7.29, 7.02, 15.54], [-7.29, 4.21, 17.73], [-4.86, 5.61, 19.91], [-7.29, 7.02, 20.85], [-4.86, 5.61, 22.86], [-7.29, 7.02, 23.79], [-7.29, 4.24, 25.98], [-4.84, 5.65, 28.15], [-7.27, 6.89, 29.09], [-7.29, 1.41, 6.61], [-0.0, 2.81, 7.16], [-9.72, 0.0, 9.46], [-7.29, 1.4, 11.67], [0.0, 2.81, 12.6], [-7.29, 1.4, 14.61], [0.0, 2.81, 15.54], [0.0, 0.0, 17.73], [-7.29, 1.4, 19.91], [0.0, 2.81, 20.85], [-7.29, 1.4, 22.86], [0.0, 2.81, 23.79], [-0.02, 8.39, 25.96], [-7.32, 1.32, 28.22], [-9.72, 2.87, 28.72], [-0.0, 5.61, 6.61], [-2.43, 7.02, 7.16], [-2.43, 4.21, 9.46], [0.0, 5.61, 11.67], [-2.43, 7.02, 12.6], [0.0, 5.61, 14.61], [-2.43, 7.02, 15.54], [-2.43, 4.21, 17.73], [0.0, 5.61, 19.91], [-2.43, 7.02, 20.85], [0.0, 5.61, 22.86], [-2.43, 7.02, 23.79], [-2.44, 4.22, 26.01], [-9.73, 5.67, 28.18], [-2.43, 6.98, 29.25], [-2.07, 2.24, 45.27], [-2.08, 5.92, 44.81], [-0.46, 4.01, 44.02], [-0.46, 1.18, 43.42], [-2.07, 7.56, 43.04], [-2.08, 2.87, 42.22], [-0.46, 5.14, 41.6], [-0.46, 0.38, 40.92], [-2.08, 6.85, 40.38], [-8.56, 3.98, 39.78], [-0.46, 2.03, 39.22], [-0.46, 5.69, 38.56], [-2.08, 7.99, 37.89], [-2.08, 3.22, 37.22], [-0.46, 1.28, 36.66], [-0.46, 6.82, 36.06], [-2.08, 4.89, 35.53], [-2.08, 0.11, 34.87], [-0.45, 2.44, 34.21], [-0.45, 6.15, 33.39], [-2.08, 4.14, 33.0], [-8.56, 1.25, 32.42], [-0.46, 7.8, 31.6], [-0.44, 3.02, 31.27], [-5.31, 2.24, 45.27], [-5.32, 5.92, 44.81], [-3.7, 4.01, 44.02], [-3.7, 1.18, 43.42], [-5.31, 7.56, 43.04], [-5.32, 2.87, 42.22], [-3.7, 5.14, 41.6], [-3.7, 0.38, 40.92], [-5.32, 6.85, 40.38], [-2.08, 3.98, 39.78], [-3.7, 2.03, 39.22], [-3.7, 5.69, 38.56], [-5.32, 7.99, 37.89], [-5.32, 3.22, 37.22], [-3.7, 1.28, 36.66], [-3.69, 6.82, 36.07], [-5.32, 4.89, 35.56], [-5.32, 0.11, 34.88], [-3.7, 2.43, 34.21], [-3.7, 6.15, 33.4], [-5.33, 4.15, 33.06], [-2.07, 1.26, 32.42], [-3.69, 7.79, 31.6], [-3.72, 3.02, 31.26], [-8.55, 2.24, 45.27], [-8.56, 5.92, 44.81], [-6.94, 4.01, 44.02], [-6.94, 1.18, 43.42], [-8.55, 7.56, 43.04], [-8.56, 2.87, 42.22], [-6.94, 5.14, 41.6], [-6.94, 0.38, 40.92], [-8.56, 6.85, 40.38], [-5.32, 3.98, 39.78], [-6.94, 2.03, 39.22], [-6.94, 5.69, 38.56], [-8.56, 7.99, 37.89], [-8.56, 3.22, 37.22], [-6.94, 1.28, 36.66], [-6.94, 6.82, 36.07], [-8.56, 4.89, 35.54], [-8.56, 0.11, 34.87], [-6.94, 2.43, 34.21], [-6.93, 6.16, 33.42], [-8.54, 4.15, 33.03], [-5.32, 1.25, 32.44], [-6.94, 7.78, 31.6], [-6.92, 3.05, 31.26]], "largest_force_eV_per_A": 0.033}, "notes_on_the_results": {"warnings": ["The Fermi level has reached r²SCAN's own valence band, whose carriers hold it back, so the barriers are less sure. The edges are read just behind the relaxed atoms.", "TaAs₂ has few states at its Fermi level, which its faces, strain or doping can therefore move, and it's calculated without spin–orbit coupling.", "The comparison with measurements had no search of the whole zone, and took every spin–orbit shift from r²SCAN, so it doesn't test how the edges of BaMg₂Bi₂ are found here."], "why_null": "Values of electron_barrier_eV, hole_barrier_eV and interface_dipole_eV that aren't known to be sound are left out."}, "run_times": ["structure search with the learned potential PET-MAD and D3 (132 atoms): 105 s on 16 vCPUs (AMD EPYC).", "r²SCAN+rVV10 potentials and edges of a bulk crystal in our DFT code (5 atoms): 4 s on 16 vCPUs (AMD EPYC).", "HSE06 band edges of a bulk crystal in our DFT code (5 atoms): 9 s on 16 vCPUs (AMD EPYC).", "r²SCAN+rVV10 relaxation of a slab in our DFT code, 3 runs (60 to 132 atoms): 47 to 510 s each on 16 vCPUs (AMD EPYC, Intel Xeon).", "r²SCAN+rVV10 single point of a slab in our DFT code (132 atoms): 689 s on 60 vCPUs (AMD EPYC).", "r²SCAN+rVV10 single point of a slab in our DFT code, 2 runs (60 to 72 atoms): 238 to 291 s each on 16 vCPUs (AMD EPYC).", "HSE06 band edges of BaMg₂Bi₂, at listed points and over the zone, in our DFT code (5 atoms): 14 s on 16 vCPUs (Intel Xeon).", "HSE06 band edges of BaMg₂Bi₂ over the zone, without and with spin–orbit coupling, each started from r²SCAN, in our DFT code (5 atoms): 392 s on 16 vCPUs (Intel Xeon)."]}